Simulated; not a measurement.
{"property": "how strain changes a point defect's energies", "host": "wurtzite AlN", "formula": "AlN", "defect": "Pt on a site of Al", "symbol": "Pt_Al", "method": "Plane-wave PAW DFT, in a supercell of 300 sites with one k-point at Γ, Gaussian smearing of 0.01 eV and no symmetry, at 0 K and without vibrations, dispersion or spin–orbit coupling. Each charge starts from its own lowest site, structure and spin, which a search of many sites, rebonded shapes and random moves had found in r²SCAN and HSE06, without strain. HSE06 relaxed the atoms to 0.005 eV/Å without strain, and to 0.01 at each strain of the series. DD-r²SCAN and r²SCAN each moved the atoms again, without strain. Each method has its own lattice and elastic constants, and its cutoff's middle is 510 eV in HSE06, 570 eV in DD-r²SCAN and 570 eV in r²SCAN. DD-r²SCAN is a dielectric-dependent global hybrid on r²SCAN, whose 23.6% of exact exchange is the inverse of r²SCAN's optical permittivity. G₀W₀ gives only the slope of the host's gap, on r²SCAN's orbitals and lattice and among 6×6×2 k-points, and warned that its gap or screening isn't converged. Each relaxed cell was searched for lower electronic states, with an open shell's net spin held. A strained one starts from the unstrained structure and magnetic order, so another form may come lower under strain. Dipoles come from the stress less the perfect supercell's, averaged over the defect's own symmetry. Charged formation energies have Kumagai and Oba's correction, with r²SCAN's static permittivity and its slope in the strain. Their dipoles take the band edge's own slope, in place of the program's estimated offset.", "known_error": "Against measurements, and as a share of their mean size, HSE06 missed the volumes of 12 dopants in Si, Ge, GaAs and diamond by 20% on average, the pressure shifts of 16 levels in Si, Ge, GaAs and InP by 19%, and the traceless dipoles of 6 defects in Si and diamond by 26%, with every clear sign right. Most of those levels' shifts are largely the band's own. No other host was checked, and so no oxide or nitride.", "definitions": "Strain and stress are positive in tension. The conventional cell's a lies along x and its b in the plane of x and y, and tensors are listed as xx, yy, zz, yz, xz and xy. The elastic dipole is minus the formation energy's slope in the strain, with the atoms' chemical potentials fixed. The relaxation volume is that energy's slope in the pressure, where 1 Å³ is 6.24 meV/GPa. It's the crystal's change of volume at a fixed number of sites. An atom's listed neighbours are only its nearest, and may leave out bonds that are over about a tenth longer. A charged defect's values depend on where its electrons go, and have the Fermi level tied to the valence band's top unless they name the conduction band. Where a strain splits either edge, dipoles and slopes take its mean, while the series takes the highest valence state and the lowest conduction one. Under biaxial strain the crystal is a film on the named plane with a free face, and under uniaxial stress a bar along the named direction with free sides, both by linear elasticity. Slopes are for the printed orientation under each equivalent plane or direction. The series takes at each sign the one that lowers the energy most, as if the defect could turn. Each charge is oriented and turned by itself, so the difference of two charges' printed slopes needn't be a level's. The values hold only for the printed form and its copies under the host's symmetry. Any form on an unlike site or along an unlike bond (basal instead of along c, or the reverse) wasn't strained, though it can lie close in energy and have slopes of the other sign.", "notes": ["By the search it can also take the charge -3, -2 and +2, at which it wasn't strained.", "At a biaxial strain of -2% in HSE06, the charge -1 may have changed its form, as an atom moved 0.36 Å and its energy is 136 meV lower than the stresses account for.", "At some strains the program doubted the state or energy of the charge -1 (changed_orbitals)."], "host_crystal": {"space_group": "P6_3mc", "a_b_c_Å": {"HSE06": [3.105, 3.105, 4.968], "DD-r²SCAN": [3.094, 3.094, 4.951], "r²SCAN": [3.107, 3.107, 4.979]}, "volume_per_atom_Å3": {"HSE06": 10.37, "DD-r²SCAN": 10.26, "r²SCAN": 10.41}, "bulk_modulus_GPa": {"HSE06": 212, "DD-r²SCAN": 220, "r²SCAN": 210}, "elastic_constants_in_HSE06_GPa": {"C11": 406, "C12": 140, "C13": 110, "C33": 381, "C44": 123, "C66": 133}, "band_gap_eV": {"HSE06": 5.62, "DD-r²SCAN": 6.79, "r²SCAN": 4.91}, "gap_under_pressure_meV_per_GPa": {"HSE06": 43.7, "DD-r²SCAN": 43.8, "r²SCAN": 42.1, "G₀W₀": 47.5}, "dipole_to_add_per_unit_charge_for_the_conduction_band_in_HSE06_eV": [12.2, 12.2, 4.4, 0.0, 0.0, 0.0]}, "states": [{"charge": 1, "net_spin_μB": 2, "structure_in_HSE06": {"point_group_within_0.04_Å": "3m", "in_words": "One Pt has 4 N at 2.02 to 2.04 Å, and lies 0.18 Å from a site of Al, which in the perfect crystal has 4 neighbours at a mean 1.89 Å. The largest moments, in μB, are 0.90 on Pt, 0.24 on N, 0.24 on N and 0.24 on N.", "nearest_atoms_Å": ["Pt 0.00 0.00 0.00", "N 0.00 0.00 2.02", "N 1.73 -1.00 -0.43", "N -1.73 -1.00 -0.43", "N 0.00 2.00 -0.43"]}, "Bader_charges_and_volumes_in_HSE06": "Pt +0.89 e and 16.1 Å³; the perfect host's Al +2.48 e and 3.7 Å³; the perfect host's N -2.48 e and 17.0 Å³", "elastic_dipole_eV": {"HSE06": [7.9, 7.9, 5.9, 0.0, 0.0, 0.0], "DD-r²SCAN": [8.3, 8.3, 6.5, 0.0, 0.0, 0.0], "r²SCAN": [8.2, 8.2, 7.6, 0.0, 0.0, 0.0]}, "relaxation_volume_Å3": {"HSE06": 5.4, "DD-r²SCAN": 5.5, "r²SCAN": 6.1}, "relaxation_volume_with_the_Fermi_level_at_the_conduction_band_Å3": {"HSE06": 12.4, "DD-r²SCAN": 12.5, "r²SCAN": 12.8}, "slopes_of_the_formation_energy": {"meV_per_%_of_biaxial_strain": {"(0 0 1)": {"HSE06": -124, "DD-r²SCAN": -129, "r²SCAN": -121}}, "meV_per_%_of_strain_under_uniaxial_stress": {"[1 0 0], [1 1 0], [0 1 0]": {"HSE06": -44, "DD-r²SCAN": -46, "r²SCAN": -43}}}}, {"charge": 0, "net_spin_μB": 3, "structure_in_HSE06": {"point_group_within_0.04_Å": "3m", "in_words": "One Pt has 4 N at 2.09 to 2.10 Å, and lies on a site of Al, which in the perfect crystal has 4 neighbours at a mean 1.89 Å. The largest moments, in μB, are 1.49 on Pt, 0.25 on N, 0.25 on N and 0.25 on N.", "nearest_atoms_Å": ["Pt 0.00 0.00 0.00", "N 1.71 -0.99 -0.68", "N -1.71 -0.99 -0.68", "N 0.00 1.97 -0.68", "N 0.00 0.00 2.10"]}, "Bader_charges_and_volumes_in_HSE06": "Pt +0.70 e and 17.2 Å³", "elastic_dipole_eV": {"HSE06": [9.3, 9.3, 11.5, 0.0, 0.0, 0.0], "DD-r²SCAN": [9.8, 9.8, 12.0, 0.0, 0.0, 0.0], "r²SCAN": [9.4, 9.4, 11.8, 0.0, 0.0, 0.0]}, "relaxation_volume_Å3": {"HSE06": 7.6, "DD-r²SCAN": 7.7, "r²SCAN": 7.9}, "slopes_of_the_formation_energy": {"meV_per_%_of_biaxial_strain": {"(0 0 1)": {"HSE06": -119, "DD-r²SCAN": -129, "r²SCAN": -122}}, "meV_per_%_of_strain_under_uniaxial_stress": {"[1 0 0], [1 1 0], [0 1 0]": {"HSE06": -42, "DD-r²SCAN": -46, "r²SCAN": -44}}}}, {"charge": -1, "net_spin_μB": 2, "structure_in_HSE06": {"point_group_within_0.04_Å": "m", "in_words": "One Pt has 4 N at 2.11 to 2.17 Å, and lies on a site of Al, which in the perfect crystal has 4 neighbours at a mean 1.89 Å. The host's other largest moves are N by 0.37 Å. The largest moments, in μB, are 1.12 on Pt, 0.15 on N, 0.15 on N and 0.14 on N.", "nearest_atoms_Å": ["Pt 0.00 0.00 0.00", "N -0.01 2.00 -0.66", "N -0.01 -0.14 2.16", "N 1.71 -1.18 -0.62", "N -1.72 -1.17 -0.62"]}, "Bader_charges_and_volumes_in_HSE06": "Pt +0.42 e and 18.3 Å³", "elastic_dipole_eV": {"HSE06": [12.9, 18.1, 5.2, -0.2, 0.0, 0.0], "DD-r²SCAN": [13.8, 19.0, 5.7, -0.4, 0.0, 0.0], "r²SCAN": [12.7, 18.3, 5.1, -0.7, 0.0, 0.0]}, "relaxation_volume_Å3": {"HSE06": 8.8, "DD-r²SCAN": 9.0, "r²SCAN": 8.8}, "relaxation_volume_with_the_Fermi_level_at_the_conduction_band_Å3": {"HSE06": 1.8, "DD-r²SCAN": 2.0, "r²SCAN": 2.1}, "slopes_of_the_formation_energy": {"meV_per_%_of_biaxial_strain": {"(0 0 1)": {"HSE06": -280, "DD-r²SCAN": -296, "r²SCAN": -281}}, "meV_per_%_of_strain_under_uniaxial_stress": {"[1 0 0]": {"HSE06": -66, "DD-r²SCAN": -72, "r²SCAN": -64}, "[1 1 0], [0 1 0]": {"HSE06": -116, "DD-r²SCAN": -122, "r²SCAN": -118}}}}], "levels": [{"transition": "(+1/0)", "above_the_valence_band_eV": {"HSE06": 1.64, "DD-r²SCAN": 2.0, "r²SCAN": 1.18}, "growth_of_its_distance_from_the_valence_band_meV_per_GPa": {"HSE06": 14, "DD-r²SCAN": 14, "r²SCAN": 11}, "growth_of_its_distance_from_the_conduction_band_meV_per_GPa": {"HSE06": 30, "DD-r²SCAN": 30, "r²SCAN": 31}}, {"transition": "(0/-1)", "above_the_valence_band_eV": {"HSE06": 2.84, "DD-r²SCAN": 3.37, "r²SCAN": 2.4}, "growth_of_its_distance_from_the_valence_band_meV_per_GPa": {"HSE06": 7, "DD-r²SCAN": 8, "r²SCAN": 6}, "growth_of_its_distance_from_the_conduction_band_meV_per_GPa": {"HSE06": 36, "DD-r²SCAN": 36, "r²SCAN": 36}}], "agreement_of_the_methods": "Each of the defect's volumes and slopes has 3 methods. Of the 16 that aren't close to zero, they agree on every sign, and their range is a median 6% of the largest size. They agree on the order of the charges' volumes.", "series_in_HSE06": {"hydrostatic_pressure": {"volume_change_%": [-1.5, 0.0, 1.5], "pressure_GPa": [3.27, 0.0, -3.08], "band_gap_eV": [5.761, 5.623, 5.485], "charge_+1": {"change_in_formation_energy_meV": [109, 0, -106], "the_same_at_the_conduction_band_meV": [247, 0, -244], "mean_distance_from_Pt_to_its_4_nearest_N_Å": [2.033, 2.039, 2.046]}, "charge_0": {"change_in_formation_energy_meV": [154, 0, -149], "mean_distance_from_Pt_to_its_4_nearest_N_Å": [2.081, 2.089, 2.098]}, "charge_-1": {"change_in_formation_energy_meV": [175, 0, -172], "mean_distance_from_Pt_to_its_4_nearest_N_Å": [2.143, 2.152, 2.162]}, "(+1/0)_above_the_valence_band_eV": [1.684, 1.638, 1.596], "(0/-1)_above_the_valence_band_eV": [2.864, 2.843, 2.82]}, "biaxial_strain_on_(0 0 1)": {"strain_%": [-2.0, -1.0, 0.0, 1.0, 2.0], "stress_GPa": [-10.51, -5.05, 0.0, 4.65, 8.92], "volume_change_per_unit_strain": 1.42, "band_gap_eV": [6.014, 5.84, 5.623, 5.405, 5.189], "rise_of_the_valence_top_beyond_its_mean_slope_meV": [28, -2, 0, -4, -15], "charge_+1": {"change_in_formation_energy_meV": [257, 118, 0, -130, -268], "the_same_at_the_conduction_band_meV": [648, 335, 0, -348, -701], "mean_distance_from_Pt_to_its_4_nearest_N_Å": [2.018, 2.028, 2.039, 2.051, 2.062]}, "charge_0": {"change_in_formation_energy_meV": [222, 116, 0, -122, -246], "mean_distance_from_Pt_to_its_4_nearest_N_Å": [2.07, 2.079, 2.089, 2.1, 2.11]}, "charge_-1": {"change_in_formation_energy_meV": [308, 277, 0, -279, -555], "mean_distance_from_Pt_to_its_4_nearest_N_Å": [2.127, 2.14, 2.152, 2.165, 2.178]}, "(+1/0)_above_the_valence_band_eV": [1.604, 1.636, 1.638, 1.647, 1.66], "(0/-1)_above_the_valence_band_eV": [2.929, 3.004, 2.843, 2.685, 2.534]}, "uniaxial_stress_along_[1 0 0]_unless_another_is_named": {"strain_%": [-1.0, 0.0, 1.0], "stress_GPa": [-3.53, 0.0, 3.35], "volume_change_per_unit_strain": 0.51, "band_gap_eV": [5.698, 5.623, 5.544], "charge_+1": {"change_in_formation_energy_meV": [41, 0, -47], "the_same_at_the_conduction_band_meV": [116, 0, -126], "mean_distance_from_Pt_to_its_4_nearest_N_Å": [2.035, 2.039, 2.043]}, "charge_0": {"change_in_formation_energy_meV": [40, 0, -44], "mean_distance_from_Pt_to_its_4_nearest_N_Å": [2.086, 2.089, 2.093]}, "charge_-1": {"direction": ["[1 0 0]", null, "[1 1 0]"], "change_in_formation_energy_meV": [62, 0, -136], "mean_distance_from_Pt_to_its_4_nearest_N_Å": [2.148, 2.152, 2.157]}, "(+1/0)_above_the_valence_band_eV": [1.638, 1.638, 1.641], "(0/-1)_above_the_valence_band_eV": [2.865, 2.843, 2.752]}}, "run_times": ["HSE06 relaxation and search for lower states of the perfect supercell, in the DFT code (300 atoms): 30 s on one H100.", "HSE06 relaxation and search for lower states, in the DFT code, 4 runs (300 atoms): 32 to 54 s each on one H200.", "HSE06 relaxations and searches for lower states under strain of the perfect supercell, in the DFT code, 4 runs (300 atoms): 50 to 97 s each on one H200.", "HSE06 relaxations and searches for lower states under strain, in the DFT code, 3 runs (300 atoms): 181 to 388 s each on one H200.", "DD-r²SCAN relaxation and search for lower states of the perfect supercell, in the DFT code (300 atoms): 43 s on one H200.", "DD-r²SCAN relaxation and search for lower states, in the DFT code, 3 runs (300 atoms): 40 to 71 s each on one H200.", "r²SCAN relaxation and search for lower states of the perfect supercell, in the DFT code (300 atoms): 66 s on 16 vCPUs (AMD EPYC).", "r²SCAN relaxation and search for lower states, in the DFT code, 3 runs (300 atoms): 209 to 417 s each on 16 vCPUs (Intel Xeon)."]}